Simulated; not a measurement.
{"material": "amorphous Si₈₂Ta₁₈ oxynitride with 22% N", "family": "silicate, aluminate and oxynitride glasses", "design": {"Al": 0, "Mg": 0, "Sr": 0, "La": 0, "Y": 0, "Sc": 0, "Ta": 18, "Ti": 0, "nitrogen": 22}, "nominal_atomic_percent": {"Si": 28.44, "Ta": 6.24, "O": 50.94, "N": 14.37}, "method": "One small cell of this glass, which a learned potential quenched from the melt. r²SCAN in the DFT code relaxed the atoms without spin, in a cell whose volume the potential had set, and HSE06 was run on the result. A gap lies between a cell's highest filled and lowest empty levels at Γ, so tail and defect states count. The formation energy is from the elements' crystals and O₂ and N₂ molecules, with no correction. The quench is many orders of magnitude faster than any real melt's, and the glass has no hydrogen or pores, so a deposited film may be denser or lighter. This composition may crystallise, unmix or lose nitrogen when it is really melted.", "check_against_measurements": "None of these values has been checked against measurements.", "atoms_in_the_cell": {"N": 11, "O": 40, "Si": 22, "Ta": 5}, "shows_crystalline_order": false, "formation_energy_ev_per_atom": -2.418, "r2scan_gap_ev": 2.462, "hse06_gap_ev": 3.38, "relaxation": {"converged": true, "steps": 8, "energy_change_ev": -0.19, "largest_force_left_ev_per_angstrom": 0.046}, "structure_from_the_learned_potential": {"cubic_cell_side_angstrom": 10.356, "positions_angstrom": {"N": [[3.208, 9.518, 5.011], [8.158, 1.432, 3.671], [8.577, 8.745, 4.365], [4.85, 1.004, 4.874], [6.136, 1.509, 2.221], [4.128, 5.792, 2.757], [0.807, 10.029, 0.405], [2.766, 9.566, 8.899], [5.007, 0.987, 9.697], [9.039, 4.052, 2.564], [7.493, 3.365, 5.085]], "O": [[1.476, 4.956, 2.892], [6.189, 6.676, 8.435], [6.344, 4.403, 1.846], [1.538, 4.606, 9.409], [0.676, 8.254, 5.281], [5.664, 6.688, 0.739], [8.469, 1.977, 0.895], [4.919, 9.965, 7.282], [9.765, 6.292, 3.838], [8.785, 6.917, 8.251], [6.008, 8.955, 5.2], [2.635, 7.713, 6.971], [1.305, 2.295, 6.517], [4.802, 8.636, 2.098], [3.678, 6.965, 9.256], [9.214, 8.214, 0.549], [2.039, 1.737, 9.601], [7.343, 6.866, 5.984], [6.489, 7.104, 3.403], [6.44, 2.318, 7.466], [2.544, 4.231, 4.957], [8.639, 5.084, 10.129], [9.046, 2.338, 7.133], [0.46, 8.386, 2.699], [7.674, 4.68, 7.424], [9.947, 0.498, 5.447], [0.079, 6.013, 1.198], [0.378, 0.418, 8.062], [10.354, 3.2, 4.591], [4.718, 3.391, 3.524], [3.682, 0.508, 2.398], [2.185, 1.714, 4.135], [4.26, 3.334, 8.525], [7.128, 9.914, 1.257], [3.801, 3.698, 1.002], [5.286, 8.89, 9.7], [6.556, 3.234, 9.876], [9.374, 10.309, 2.425], [2.658, 6.85, 4.559], [1.059, 7.347, 9.111]], "Si": [[2.284, 8.127, 5.452], [10.06, 7.864, 4.044], [9.057, 0.038, 4.159], [8.845, 3.107, 3.987], [7.83, 0.892, 1.935], [4.411, 10.012, 8.808], [10.329, 1.372, 6.819], [5.239, 7.088, 2.311], [1.562, 2.924, 5.029], [5.242, 7.231, 9.625], [2.732, 5.446, 3.805], [2.49, 7.883, 8.576], [10.222, 9.224, 1.406], [7.675, 3.188, 6.801], [4.751, 4.318, 2.175], [7.107, 7.869, 4.721], [7.491, 6.288, 7.505], [5.595, 2.421, 8.877], [4.78, 9.852, 5.692], [10.252, 5.287, 2.616], [3.343, 0.595, 3.985], [1.405, 0.224, 9.374]], "Ta": [[2.805, 3.418, 9.746], [7.835, 3.801, 0.828], [9.803, 6.729, 9.902], [6.081, 2.219, 4.042], [5.227, 0.03, 1.254]]}}, "structure_relaxed_by_dft": {"cubic_cell_side_angstrom": 10.356, "positions_angstrom": {"N": [[3.226, 9.504, 4.998], [8.14, 1.461, 3.614], [8.571, 8.739, 4.347], [4.864, 0.988, 4.865], [6.159, 1.501, 2.19], [4.135, 5.783, 2.793], [0.788, 10.098, 0.407], [2.766, 9.582, 8.905], [4.969, 1.023, 9.702], [9.019, 4.072, 2.586], [7.494, 3.29, 5.1]], "O": [[1.477, 4.944, 2.906], [6.206, 6.699, 8.461], [6.338, 4.409, 1.879], [1.607, 4.651, 9.415], [0.677, 8.306, 5.27], [5.642, 6.685, 0.751], [8.494, 1.983, 0.849], [4.923, 9.954, 7.289], [9.808, 6.303, 3.864], [8.808, 6.84, 8.291], [6.012, 8.931, 5.207], [2.617, 7.723, 6.973], [1.304, 2.274, 6.513], [4.839, 8.644, 2.142], [3.697, 6.978, 9.233], [9.268, 8.182, 0.489], [1.986, 1.773, 9.528], [7.362, 6.861, 6.013], [6.496, 7.078, 3.429], [6.419, 2.295, 7.474], [2.554, 4.208, 4.966], [8.677, 5.029, 10.173], [9.043, 2.342, 7.156], [0.454, 8.41, 2.685], [7.624, 4.658, 7.439], [9.904, 0.525, 5.418], [0.086, 6.017, 1.226], [0.361, 0.382, 8.025], [0.005, 3.179, 4.593], [4.699, 3.362, 3.511], [3.7, 0.516, 2.384], [2.183, 1.687, 4.135], [4.254, 3.385, 8.5], [7.127, 9.934, 1.187], [3.801, 3.7, 1.013], [5.272, 8.91, 9.728], [6.528, 3.27, 9.87], [9.327, 10.297, 2.392], [2.617, 6.836, 4.566], [1.08, 7.398, 9.141]], "Si": [[2.276, 8.131, 5.452], [10.069, 7.881, 4.037], [9.013, 0.053, 4.138], [8.85, 3.109, 3.997], [7.841, 0.905, 1.881], [4.407, 10.034, 8.817], [10.315, 1.371, 6.815], [5.252, 7.089, 2.334], [1.566, 2.904, 5.03], [5.245, 7.249, 9.639], [2.73, 5.432, 3.82], [2.508, 7.9, 8.58], [10.23, 9.242, 1.381], [7.658, 3.165, 6.813], [4.747, 4.308, 2.173], [7.115, 7.85, 4.738], [7.494, 6.27, 7.535], [5.567, 2.454, 8.882], [4.79, 9.844, 5.695], [10.253, 5.278, 2.642], [3.358, 0.589, 3.968], [1.383, 0.246, 9.355]], "Ta": [[2.81, 3.418, 9.743], [7.822, 3.783, 0.833], [9.868, 6.683, 9.911], [6.072, 2.207, 4.033], [5.229, 0.019, 1.248]]}}, "run_times": ["a learned potential's quench at 7 K/ps in LAMMPS, 4 melts to a run, 4 runs (398 atoms): 3,648 to 5,064 s each on 4 vCPUs (AMD EPYC).", "a learned potential's quench of 6 small cells in LAMMPS (78 atoms): 178 s on 4 vCPUs (AMD EPYC).", "r²SCAN relaxation, 6 runs (78 to 80 atoms): 36 to 111 s each on 16 vCPUs (AMD EPYC, Intel Xeon).", "r²SCAN single point, 6 runs (78 to 80 atoms): 8 to 12 s each on 16 vCPUs (AMD EPYC, Intel Xeon).", "HSE06 single point, 6 runs (78 to 80 atoms): 17 to 32 s each on 16 vCPUs (AMD EPYC, Intel Xeon)."]}